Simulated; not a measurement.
{"material": "Pnma YScO₃(100) on Fm-3m PbSe(110)", "family": "junctions of semiconductors and insulators", "design": {"substrate": "PbSe", "film": "YScO3", "fit": 1}, "method": "One abrupt interface between two stoichiometric slabs in vacuum, at 0 K, with the film strained to the substrate. Indices are on the axes of each space group's standard setting. Each crystal was relaxed beforehand in r²SCAN+rVV10 in VASP. The learned potential PET-MAD ranked its faces and endings, and with D3 chose the arrangement, and but for magnetic metals and some other magnets set the film's thinning and inner displacements and each slab's far face, which DFT holds as they are. r²SCAN+rVV10 in our DFT code (PAW, 480 eV, dipole correction) relaxed up to 6 Å on each side of the interface, and the same atoms of each slab alone, for up to three pairs of endings. The values are those of the pair with the highest work of separation less the cost of its two cuts, which is the potential's less what the bare slabs gain in DFT. Band edges are those of the unstrained bulk crystals in HSE06, plus any spin–orbit shift, lined up by the atoms' potentials in each slab's middle, and followed to the interface along any field there. The spin–orbit shifts of PbSe are HSE06's own, on that build. They're how far the whole zone's edges move, against the mean potential, when the coupling is turned on. The spin–orbit shifts of YScO₃ are from r²SCAN in VASP.", "check_against_measurements": {"summary": "The valence offsets were compared with published measurements on 103 pairs, whatever face was measured, and the conduction offsets on 40, many of them derived from measured gaps. They were 0.91 and 0.93 eV off (root mean square). Half of the valence offsets were within 0.38 eV, but 19 missed by over 1 eV, and the worst by 3.9 eV. Sorted afterwards, those with a face that is said to be made neutral by a partly filled plane, or with a warning of a field, did no better than predicting no change, and those with a gap of over 6 eV were about 1.2 eV off. The work and the dipole are unchecked. About a fifth of the library was added after this comparison: most of its magnets, ordered alloys and semimetals, every crystal of over 24 atoms, and those with Pr, Nd or a noble gas.", "properties": {"valence offset": {"bar": "missed, with a mean error in a change of 0.92 eV, against a bar of 0.35 and 1.76 for predicting no change", "least_change_taken_as_resolved": "0.95 eV"}, "conduction offset": {"bar": "missed, with a mean error in a change of 0.70 eV, against a bar of 0.35 and 1.42 for predicting no change", "least_change_taken_as_resolved": "0.95 eV"}}}, "known_limit": "Our DFT code often warns that a k-mesh, which is shifted off Γ, lacks the crystal's symmetry. For 107 bulk crystals with that warning, the HSE06 gaps were within 0.1 eV of VASP's. Its effect on the slabs is untested.", "warnings": ["Nothing tests how far the two crystals would react in time, or whether this interface could be grown. Other faces, endings or oxygen contents can give very different values."], "caution": "Some of these results are doubtful; see the notes after them.", "substrate": {"formula": "PbSe", "space_group": "Fm-3m", "lattice_lengths_A": [6.145, 6.145, 6.145], "face": "(110)", "cells_in_the_ending": 1, "outer_planes_before_relaxing": "PbSe, PbSe at 2.2 Å", "on_the_relaxed_bare_face": "each element's outermost atom lies at a depth of 0.0 Å for Se and 0.0 Å for Pb", "hse06_gap_eV": 0.15, "r2scan_rvv10_gap_without_spin_orbit_coupling_eV": 0.57, "spin_orbit_coupling_included": true, "bare_ionisation_energy_eV": 4.62, "bare_electron_affinity_eV": 4.47}, "film": {"formula": "YScO3", "space_group": "Pnma", "lattice_lengths_A": [5.715, 7.888, 5.417], "face": "(100)", "cells_in_the_ending": 1, "outer_planes_before_relaxing": "O₂, YO at 0.8 Å, Sc₂ at 1.1 Å, YO at 1.4 Å", "on_the_relaxed_bare_face": "each element's outermost atom lies at a depth of 0.0 Å for O, 0.6 Å for Y and 0.9 Å for Sc", "note": "The lattice lengths are the unstrained crystal's, and the bare levels the strained film's.", "hse06_gap_eV": 6.29, "r2scan_rvv10_gap_without_spin_orbit_coupling_eV": 5.03, "spin_orbit_coupling_included": true, "bare_ionisation_energy_eV": 7.22, "bare_electron_affinity_eV": 0.93}, "fit": "2 cells of YScO₃(100) on 3 of PbSe(110), with [010] along [1-1-2], in 80.1 Å² and 206 atoms; the film is strained by −1.8% and −4.6% in the plane and +2.4% along its normal", "values": {"valence_offset_eV": -2.75, "conduction_offset_eV": 3.39, "work_of_separation_J_per_m2": 0.77, "shortest_distance_across_A": 2.37, "interface_dipole_eV": -0.14, "alignment": "straddling (type I), with the lower conduction edge in PbSe and the higher valence edge in PbSe"}, "standard_errors": {}, "definitions": {"valence_offset_eV": "The film's valence edge less the substrate's.", "conduction_offset_eV": "The film's conduction edge less the substrate's.", "work_of_separation_J_per_m2": "The energy to part the interface into two relaxed slabs, with the film still strained.", "shortest_distance_across_A": "The shortest distance between an atom of the substrate and one of the film.", "interface_dipole_eV": "How far joining raises the film's levels against the substrate's, from where a common vacuum level puts them."}, "search": ["the learned potential PET-MAD, with D3's dispersion, relaxed 32 placings, and has a work of separation of 0.85 J/m² for this one", "PbSe ends, before relaxing and in one cell of its face, in PbSe, PbSe at 2.2 Å", "YScO₃ ends, before relaxing and in one cell of its face, in O₂, YO at 0.8 Å, Sc₂ at 1.1 Å, YO at 1.4 Å"], "other_endings": [], "bonding": "shortest distance across 2.37 Å (O–Pb, the film's atom first); contacts within 1.17 times their covalent radii and 0.7 Å of both atoms' shortest: O–Pb 2.5 per nm² at 2.37–2.45 Å, Sc–Se 1.2 per nm² at 2.84 Å, Y–Se 2.5 per nm² at 2.92–3.15 Å, Sc–Pb 1.2 per nm² at 3.55 Å", "structure": {"cell_A": [[4.345, 6.145, 0.0], [-8.69, 6.145, 0.0], [0.0, 0.0, 57.6]], "symbols": "Pb Se Pb Se Pb Se Pb Se Pb Se Pb Se Pb Se Pb Se Pb Se Pb Se Pb Se Pb Se Pb Se Pb Se Pb Se Pb Se Pb Se Pb Se Pb Se Pb Se Pb Se Pb Se Pb Se Pb Se Pb Se Pb Se Pb Se Pb Se Pb Se Pb Se Pb Se Pb Se Pb Se O O Y O Sc Sc O Y O O O O Y O Sc Sc O Y O O O O Y O Sc Sc O Y O O O O Y O Sc Sc O Y O O O O Y O Sc Sc O Y O O O O Y O Sc Sc O Y O O O O Y O Sc Sc O Y O O O O Y O Sc Sc O Y O O O O Y O Sc Sc O Y O O O O Y O Sc Sc O Y O O O O Y O Sc Sc O Y O O O O Y O Sc Sc O Y O O O O Y O Sc Sc O Y O O O O Y O Sc Sc O Y O O", "substrate_atoms": 66, "positions_from_the_learned_potential_A": [[-4.34, 6.34, 7.31], [-4.35, 9.13, 7.27], [-2.18, 9.23, 9.21], [-2.17, 6.14, 9.24], [-4.34, 6.17, 11.62], [-4.34, 9.18, 11.62], [-2.17, 9.22, 13.7], [-2.17, 6.14, 13.7], [-4.35, 6.14, 15.88], [-4.35, 9.22, 15.88], [-2.17, 9.22, 18.05], [-2.17, 6.14, 18.05], [-4.35, 6.14, 20.22], [-4.35, 9.22, 20.22], [-2.17, 9.22, 22.39], [-2.17, 6.14, 22.39], [-4.29, 6.09, 24.59], [-4.17, 9.22, 24.59], [-2.3, 9.22, 26.82], [-2.22, 6.16, 26.72], [-4.25, 6.57, 29.25], [-4.56, 9.52, 28.91], [0.0, 0.2, 7.31], [-0.0, 2.99, 7.27], [2.17, 3.08, 9.21], [-6.52, 6.14, 9.24], [0.0, 0.03, 11.62], [0.0, 3.04, 11.62], [2.17, 3.07, 13.7], [-6.52, 6.14, 13.7], [0.0, 0.0, 15.88], [0.0, 3.07, 15.88], [2.17, 3.07, 18.05], [-6.52, 6.14, 18.05], [0.0, 0.0, 20.22], [0.0, 3.07, 20.22], [2.17, 3.07, 22.39], [-6.52, 6.14, 22.39], [0.03, 0.07, 24.51], [-0.03, 3.08, 24.47], [2.14, 3.09, 26.62], [-6.51, 6.17, 26.82], [0.06, 0.15, 28.68], [-0.04, 2.95, 28.39], [0.0, 6.34, 7.31], [-0.0, 9.13, 7.27], [-2.18, 3.08, 9.21], [2.17, 6.14, 9.24], [0.0, 6.17, 11.62], [0.0, 9.18, 11.62], [-2.17, 3.07, 13.7], [2.17, 6.14, 13.7], [0.0, 6.14, 15.88], [-4.35, 3.07, 15.88], [-2.17, 3.07, 18.05], [2.17, 6.14, 18.05], [0.0, 6.14, 20.22], [-4.35, 3.07, 20.22], [-2.17, 3.07, 22.39], [2.17, 6.14, 22.39], [-0.1, 6.15, 24.57], [-0.06, 9.21, 24.53], [-2.56, 3.03, 27.15], [2.22, 6.19, 26.82], [0.03, 5.7, 28.82], [0.09, 8.59, 29.65], [-6.85, 5.86, 50.33], [-4.5, 9.19, 50.33], [-5.14, 7.15, 49.7], [-1.24, 9.0, 49.97], [-1.63, 7.13, 49.44], [-3.95, 3.85, 49.44], [-6.87, 8.38, 49.32], [-2.86, 10.15, 49.2], [-5.02, 5.35, 48.32], [-3.4, 7.63, 48.32], [-7.81, 6.16, 47.65], [-5.1, 9.99, 47.65], [-3.01, 5.64, 47.01], [-2.31, 9.76, 46.95], [-3.96, 8.64, 46.58], [-6.15, 5.54, 46.58], [-5.64, 7.5, 46.29], [3.69, 5.51, 46.14], [-4.51, 5.0, 45.44], [-2.9, 7.28, 45.44], [-7.25, 5.74, 44.77], [-4.52, 9.6, 44.77], [-5.0, 7.06, 44.08], [-1.3, 9.05, 44.0], [-1.82, 7.11, 43.66], [-3.99, 4.03, 43.66], [-6.68, 8.24, 43.31], [-2.98, 10.23, 43.24], [-5.09, 5.4, 42.55], [-3.47, 7.69, 42.55], [-7.81, 6.15, 41.84], [-5.08, 10.01, 41.84], [-2.98, 5.62, 41.15], [-2.34, 9.77, 41.08], [-3.99, 8.64, 40.73], [-6.17, 5.57, 40.73], [-5.65, 7.51, 40.39], [3.69, 5.52, 40.31], [-4.52, 4.99, 39.62], [-2.9, 7.27, 39.62], [-7.25, 5.74, 38.92], [-4.52, 9.6, 38.92], [-5.0, 7.06, 38.23], [-1.3, 9.05, 38.15], [-1.82, 7.11, 37.81], [-3.99, 4.03, 37.81], [-6.68, 8.24, 37.46], [-2.98, 10.23, 37.39], [-5.09, 5.4, 36.7], [-3.47, 7.69, 36.7], [-7.83, 6.12, 36.01], [-5.12, 10.0, 35.98], [-2.99, 5.6, 35.32], [-2.35, 9.77, 35.23], [-4.0, 8.64, 34.91], [-6.18, 5.57, 34.91], [-5.67, 7.52, 34.6], [3.71, 5.49, 34.42], [-4.52, 5.02, 33.78], [-2.89, 7.26, 33.82], [-7.26, 5.73, 33.11], [-4.57, 9.56, 33.06], [-5.09, 7.09, 32.47], [-1.35, 9.08, 32.39], [-1.91, 7.12, 32.05], [-4.07, 4.14, 31.94], [-6.67, 8.22, 31.51], [-2.97, 10.16, 31.59], [-5.43, 5.4, 31.0], [-3.5, 7.83, 31.09], [-2.5, 2.79, 50.33], [-0.15, 6.12, 50.33], [-0.79, 4.07, 49.7], [3.1, 5.93, 49.97], [2.72, 4.05, 49.44], [0.4, 0.78, 49.44], [-2.53, 5.3, 49.32], [1.48, 7.08, 49.2], [-0.67, 2.27, 48.32], [0.95, 4.56, 48.32], [-3.46, 3.09, 47.65], [-0.76, 6.92, 47.65], [1.33, 2.57, 47.01], [2.04, 6.68, 46.95], [0.38, 5.57, 46.58], [-1.81, 2.47, 46.58], [-1.3, 4.43, 46.29], [-0.65, 8.58, 46.14], [-0.17, 1.93, 45.44], [1.44, 4.2, 45.44], [-2.9, 2.67, 44.77], [-0.17, 6.52, 44.77], [-0.66, 3.98, 44.08], [3.04, 5.97, 44.0], [2.52, 4.03, 43.66], [0.35, 0.96, 43.66], [-2.34, 5.16, 43.31], [1.36, 7.16, 43.24], [-0.74, 2.33, 42.55], [0.88, 4.61, 42.55], [-3.47, 3.08, 41.84], [-0.74, 6.94, 41.84], [1.36, 2.55, 41.15], [2.01, 6.7, 41.08], [0.35, 5.57, 40.73], [-1.82, 2.5, 40.73], [-1.3, 4.44, 40.39], [-0.66, 8.59, 40.31], [-0.17, 1.92, 39.62], [1.45, 4.2, 39.62], [-2.9, 2.67, 38.92], [-0.17, 6.52, 38.92], [-0.66, 3.98, 38.23], [3.04, 5.97, 38.15], [2.52, 4.03, 37.81], [0.35, 0.96, 37.81], [-2.34, 5.16, 37.46], [1.36, 7.16, 37.39], [-0.74, 2.33, 36.7], [0.88, 4.61, 36.7], [-3.45, 3.09, 36.01], [-0.72, 6.93, 36.01], [1.37, 2.58, 35.34], [2.02, 6.7, 35.16], [0.34, 5.58, 34.88], [-1.82, 2.51, 34.9], [-1.3, 4.44, 34.5], [-0.64, 8.61, 34.49], [-0.16, 1.83, 33.87], [1.45, 4.22, 33.71], [-2.98, 2.76, 33.13], [-0.2, 6.61, 33.12], [-0.77, 4.08, 32.3], [3.3, 5.8, 32.06], [2.37, 3.99, 31.91], [0.38, 1.13, 32.07], [-2.39, 5.22, 31.47], [1.55, 7.16, 31.73], [-1.02, 2.23, 31.22], [0.85, 5.05, 31.02]], "relaxed_positions_A": [[-4.34, 6.34, 7.31], [-4.35, 9.13, 7.27], [-2.18, 9.23, 9.21], [-2.17, 6.14, 9.24], [-4.34, 6.17, 11.62], [-4.34, 9.18, 11.62], [-2.17, 9.22, 13.7], [-2.17, 6.14, 13.7], [-4.35, 6.14, 15.88], [-4.35, 9.22, 15.88], [-2.17, 9.22, 18.05], [-2.17, 6.14, 18.05], [-4.35, 6.14, 20.22], [-4.35, 9.22, 20.22], [-2.17, 9.22, 22.39], [-2.17, 6.14, 22.39], [-4.31, 6.09, 24.56], [-4.2, 9.22, 24.58], [-2.3, 9.2, 26.79], [-2.23, 6.14, 26.69], [-4.26, 6.59, 29.22], [-4.59, 9.55, 28.93], [0.0, 0.2, 7.31], [-0.0, 2.99, 7.27], [2.17, 3.08, 9.21], [-6.52, 6.14, 9.24], [0.0, 0.03, 11.62], [0.0, 3.04, 11.62], [2.17, 3.07, 13.7], [-6.52, 6.14, 13.7], [0.0, 0.0, 15.88], [0.0, 3.07, 15.88], [2.17, 3.07, 18.05], [-6.52, 6.14, 18.05], [0.0, 0.0, 20.22], [0.0, 3.07, 20.22], [2.17, 3.07, 22.39], [-6.52, 6.14, 22.39], [0.02, 0.06, 24.5], [-0.02, 3.08, 24.47], [2.14, 3.07, 26.62], [-6.5, 6.13, 26.81], [0.05, 0.14, 28.66], [-0.06, 2.96, 28.38], [0.0, 6.34, 7.31], [-0.0, 9.13, 7.27], [-2.18, 3.08, 9.21], [2.17, 6.14, 9.24], [0.0, 6.17, 11.62], [0.0, 9.18, 11.62], [-2.17, 3.07, 13.7], [2.17, 6.14, 13.7], [0.0, 6.14, 15.88], [-4.35, 3.07, 15.88], [-2.17, 3.07, 18.05], [2.17, 6.14, 18.05], [0.0, 6.14, 20.22], [-4.35, 3.07, 20.22], [-2.17, 3.07, 22.39], [2.17, 6.14, 22.39], [-0.09, 6.14, 24.54], [-0.06, 9.21, 24.55], [-2.56, 3.03, 27.13], [2.21, 6.18, 26.81], [-0.01, 5.72, 28.78], [0.12, 8.59, 29.63], [-6.84, 5.86, 50.33], [-4.49, 9.18, 50.32], [-5.13, 7.14, 49.69], [-1.24, 9.0, 49.96], [-1.62, 7.12, 49.43], [-3.94, 3.84, 49.43], [-6.87, 8.37, 49.31], [-2.85, 10.14, 49.2], [-5.01, 5.34, 48.31], [-3.39, 7.63, 48.31], [-7.8, 6.16, 47.65], [-5.09, 9.99, 47.65], [-3.0, 5.64, 47.01], [-2.3, 9.75, 46.94], [-3.95, 8.63, 46.57], [-6.14, 5.54, 46.57], [-5.63, 7.5, 46.28], [3.7, 5.51, 46.13], [-4.51, 4.99, 45.44], [-2.89, 7.27, 45.44], [-7.24, 5.74, 44.76], [-4.51, 9.59, 44.76], [-5.0, 7.05, 44.07], [-1.3, 9.04, 44.0], [-1.81, 7.1, 43.65], [-3.99, 4.03, 43.65], [-6.67, 8.23, 43.31], [-2.98, 10.23, 43.23], [-5.08, 5.4, 42.54], [-3.46, 7.68, 42.54], [-7.81, 6.15, 41.84], [-5.07, 10.0, 41.84], [-2.98, 5.62, 41.15], [-2.33, 9.77, 41.07], [-3.98, 8.64, 40.72], [-6.16, 5.56, 40.73], [-5.64, 7.51, 40.38], [3.7, 5.51, 40.31], [-4.51, 4.98, 39.62], [-2.89, 7.27, 39.62], [-7.24, 5.74, 38.91], [-4.51, 9.59, 38.91], [-5.0, 7.05, 38.22], [-1.3, 9.04, 38.15], [-1.81, 7.1, 37.8], [-3.99, 4.03, 37.8], [-6.67, 8.23, 37.46], [-2.98, 10.23, 37.38], [-5.08, 5.4, 36.69], [-3.46, 7.68, 36.69], [-7.83, 6.11, 36.01], [-5.11, 10.0, 35.97], [-2.98, 5.6, 35.31], [-2.34, 9.77, 35.23], [-3.99, 8.64, 34.89], [-6.18, 5.56, 34.89], [-5.67, 7.51, 34.6], [3.72, 5.48, 34.4], [-4.51, 5.01, 33.77], [-2.88, 7.26, 33.81], [-7.26, 5.73, 33.1], [-4.57, 9.56, 33.05], [-5.07, 7.08, 32.46], [-1.35, 9.08, 32.38], [-1.9, 7.12, 32.03], [-4.06, 4.13, 31.91], [-6.66, 8.21, 31.52], [-2.97, 10.16, 31.57], [-5.43, 5.39, 31.0], [-3.49, 7.83, 31.09], [-2.5, 2.79, 50.33], [-0.14, 6.11, 50.32], [-0.78, 4.07, 49.69], [3.11, 5.93, 49.96], [2.73, 4.05, 49.43], [0.41, 0.77, 49.43], [-2.52, 5.3, 49.31], [1.49, 7.07, 49.2], [-0.66, 2.27, 48.31], [0.96, 4.56, 48.31], [-3.46, 3.09, 47.65], [-0.75, 6.92, 47.65], [1.34, 2.57, 47.01], [2.04, 6.68, 46.94], [0.39, 5.56, 46.57], [-1.8, 2.46, 46.57], [-1.29, 4.43, 46.28], [-0.64, 8.58, 46.13], [-0.16, 1.92, 45.44], [1.45, 4.2, 45.44], [-2.89, 2.66, 44.76], [-0.16, 6.52, 44.76], [-0.65, 3.98, 44.07], [3.05, 5.97, 44.0], [2.53, 4.03, 43.65], [0.36, 0.96, 43.65], [-2.33, 5.16, 43.31], [1.37, 7.15, 43.23], [-0.73, 2.32, 42.54], [0.89, 4.61, 42.54], [-3.46, 3.07, 41.84], [-0.73, 6.93, 41.84], [1.37, 2.54, 41.15], [2.02, 6.7, 41.07], [0.36, 5.57, 40.72], [-1.81, 2.49, 40.73], [-1.3, 4.43, 40.38], [-0.65, 8.59, 40.31], [-0.16, 1.91, 39.62], [1.45, 4.2, 39.62], [-2.89, 2.66, 38.91], [-0.16, 6.52, 38.91], [-0.65, 3.98, 38.22], [3.05, 5.97, 38.15], [2.53, 4.03, 37.8], [0.36, 0.96, 37.8], [-2.33, 5.16, 37.46], [1.37, 7.15, 37.38], [-0.73, 2.32, 36.69], [0.89, 4.61, 36.69], [-3.44, 3.08, 36.01], [-0.71, 6.92, 36.01], [1.37, 2.57, 35.33], [2.03, 6.69, 35.16], [0.35, 5.58, 34.86], [-1.81, 2.51, 34.88], [-1.29, 4.44, 34.5], [-0.63, 8.6, 34.47], [-0.15, 1.82, 33.86], [1.46, 4.22, 33.71], [-2.98, 2.76, 33.12], [-0.19, 6.61, 33.11], [-0.77, 4.08, 32.29], [3.31, 5.79, 32.05], [2.38, 3.98, 31.88], [0.38, 1.12, 32.05], [-2.39, 5.22, 31.47], [1.56, 7.15, 31.71], [-1.01, 2.23, 31.23], [0.86, 5.04, 31.01]], "largest_force_eV_per_A": 0.049}, "notes_on_the_results": {"warnings": ["Spin–orbit coupling may close or invert PbSe's gap, so its edges may be out by a few tenths of an eV.", "In the slab of YScO₃, the elements' potentials have shifted from the bulk's by amounts that differ by 0.37 eV, and their mean places its edges.", "The comparison with measurements had no search of the whole zone, and took every spin–orbit shift from r²SCAN, so it doesn't test how the edges of PbSe are found here."]}, "run_times": ["structure search with the learned potential PET-MAD and D3 (206 atoms): 410 s on 16 vCPUs (AMD EPYC).", "r²SCAN+rVV10 potentials and edges of a bulk crystal in our DFT code, 2 runs (2 to 20 atoms): 4 to 13 s each on 16 vCPUs (AMD EPYC).", "HSE06 band edges of a bulk crystal in our DFT code (2 atoms): 6 s on 16 vCPUs (AMD EPYC).", "HSE06 band edges of a bulk crystal in our DFT code (20 atoms): 14 s on 60 vCPUs (AMD EPYC).", "r²SCAN+rVV10 relaxation of a slab in our DFT code, 3 runs (66 to 206 atoms): 68 to 810 s each on 16 vCPUs (AMD EPYC).", "r²SCAN+rVV10 single point of a slab in our DFT code, 3 runs (66 to 206 atoms): 76 to 439 s each on 16 vCPUs (AMD EPYC, Intel Xeon).", "HSE06 band edges of PbSe, at listed points and over the zone, in our DFT code (2 atoms): 9 s on 16 vCPUs (Intel Xeon).", "HSE06 band edges of PbSe over the zone, without and with spin–orbit coupling, each started from r²SCAN, in our DFT code (2 atoms): 41 s on 16 vCPUs (Intel Xeon).", "HSE06 band edges of YScO₃, at listed points and over the zone, in our DFT code (20 atoms): 14 s on 16 vCPUs (AMD EPYC)."]}